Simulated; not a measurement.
{"formula": "SrReO3", "space_group": "C2/m", "property": "band gap", "method": {"name": "HSE06, without phonons or spin–orbit coupling, but for the values that name the coupling", "program": "dft", "known_error": "In our tests on 150 semiconductors to which it gave 1 to 4 eV, HSE06 missed the measured gap by 0.3 eV on average, and was up to about 1 eV too narrow in ionic ones."}, "notes": ["The change that spin–orbit coupling makes to the gap is from HSE06 made self-consistent with it.", "In our tests on 16 gaps under 4 eV, HSE06 with the coupling was 0.2 eV narrower than measured on average, and it can be 1 eV narrower in an ionic crystal.", "Coordinates of k are in the reciprocal axes of the conventional cell."], "values": {"band_gap_eV": 1.84, "gap_type": "direct", "valence_top_at": "zone-boundary point k = (0, 0, 0.5)", "conduction_bottom_at": "zone-boundary point k = (0, 0, 0.5)", "least_direct_gap_eV": 1.84, "band_gap_with_spin_orbit_eV": 1.79, "least_direct_gap_with_spin_orbit_eV": 1.79}, "structure": {"cell": {"a": 12.711, "b": 5.758, "c": 4.3, "beta": 103.45}, "sites": [["Sr", "4i", 0.1593, 0, 0.2036], ["Re", "4i", 0.4338, 0, 0.2721], ["O", "4g", 0, 0.2854, 0], ["O", "8j", 0.1585, 0.2625, 0.688]], "relaxed_in": "r²SCAN", "starting_structure": "a guess, made by putting other elements into another crystal's structure, and relaxing or resizing it with learned potentials"}, "ground_state": {"method": "r²SCAN", "program": "dft", "energy_above_hull_meV_per_atom": 0, "band_gap_eV": 0.91, "band_gap_with_spin_orbit_eV": 0.88, "magnetic_order": "none"}, "run_times": {"this_property": ["HSE06 single point with band energies, 2 runs (10 atoms): 11 s (30 k-points, bands at 1 k-point) and 26 s (100 k-points, bands at 5 k-points) on 16 vCPUs (Intel Xeon).", "HSE06+SOC single point with band energies (10 atoms, 30 k-points, bands at 1 k-point): 76 s on 16 vCPUs (Intel Xeon).", "Together these used 30 vCPU-minutes."]}}